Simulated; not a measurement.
{"formula": "Ta3WSe8", "space_group": "Cm", "property": "orbital make-up of the electronic states", "method": {"name": "r²SCAN+rVV10, with Löwdin's projections of the states", "program": "our DFT code", "known_error": "In our tests on 61 crystals, our DFT code and VASP agreed within 0.05 eV on a centre and 1 point on a share nine times in ten, but another choice of orbitals often changes a share by 10 to 60% of itself, and typically moves a centre by 0.1 eV, or by 0.3 for an early metal's d and 0.7 for a metal's p."}, "notes": ["Our DFT code projects the states on free atoms' orbitals, made orthogonal by Löwdin's method, and our own script averages over energy, so counts and shares are approximate.", "A shell's centre is the mean energy of the middle 80% of its filled states, over all its element's atoms, and its marks are the means around their 10% and 90% points. Its count includes its share of the bonds, so a formally empty shell has one too.", "Energies are from the Fermi level, and states are counted down to −17 eV. A shell may have gaps between its marks, so its centre is a mean and needn't be a level. Weight in a distant band can pull a mark far out, and the centre too.", "Densities of states are of both spins, and are converged to about 5%, except beside narrow peaks and in dips. Those at the Fermi level are averaged over about 0.1 eV, so beside a steep edge they take in its tail.", "The rest of the states lies in shells that aren't named, such as most elements' outer s, or in no orbital, as between the atoms. Most metals' empty p shells aren't projected on, so their neighbours' counts and shares take in part of that weight.", "These states are calculated without spin–orbit coupling, which would split Se 4p, Ta 5d and W 5d."], "caution": "The crystal's structure or ground state is in some doubt; see the notes after the results.", "structure": {"cell": {"a": 13.106, "b": 3.414, "c": 11.817, "beta": 98.62}, "sites": [["Ta", "2a", 0, 0, 0], ["Ta", "2a", 0.0018, 0, 0.4787], ["Ta", "2a", 0.5015, 0, 0.7346], ["W", "2a", 0.5006, 0, 0.2332], ["Se", "2a", 0.1309, 0, 0.1797], ["Se", "2a", 0.1299, 0, 0.6713], ["Se", "2a", 0.3727, 0, 0.3773], ["Se", "2a", 0.3747, 0, 0.8827], ["Se", "2a", 0.626, 0, 0.9255], ["Se", "2a", 0.6302, 0, 0.419], ["Se", "2a", 0.8694, 0, 0.1368], ["Se", "2a", 0.873, 0, 0.6282]], "relaxed_in": "r²SCAN+rVV10", "starting_structure": "a guess, made by putting other elements into another crystal's structure, and relaxing or resizing it with learned potentials"}, "values": {"filled_shells": {"Ta 5d": {"electrons_per_atom": 3.9, "centre_eV": null, "lower_mark_eV": null, "upper_mark_eV": -0.5}, "W 5d": {"electrons_per_atom": 5.0, "centre_eV": -2.73, "lower_mark_eV": null, "upper_mark_eV": -0.5}, "Se 4p": {"electrons_per_atom": 4.3, "centre_eV": -3.23, "lower_mark_eV": -5.5, "upper_mark_eV": -1.3}}, "states_at_the_fermi_level_per_eV_per_atom": 0.16, "mean_states_per_eV_per_atom_in_ranges_from_the_fermi_level": {"−1.5 to 0 eV": 0.52, "−0.3 to 0 eV": 0.23, "0 to 0.3 eV": 0.43, "0 to 1.5 eV": 0.17}, "shares_at_the_fermi_level_percent": {"Ta 5d": 62, "Se 4p": 23, "W 5d": 10, "the rest": 5}, "states_at_the_fermi_level_per_eV_per_atom_of_its_element": {"Ta 5d": 0.41, "W 5d": 0.19, "Se 4p": 0.056}}, "ground_state": {"method": "r²SCAN+rVV10", "program": "our DFT code", "energy_above_hull_meV_per_atom": 4, "magnetic_order": "ferromagnetic", "kind_of_order_is_decided_in_this_method": false}, "notes_on_the_results": {"notes": ["Part of Ta 5d lies far down, among the s bands, which pull its lower mark down to −8.9 eV, and can pull its centre too, which comes out at −3.02 eV, so neither is given as a value.", "Part of W 5d lies far down, among the s bands, which pull its lower mark down to −7.4 eV, so that isn't given as a value.", "Within 1.5 eV of the Fermi level the density of states, per eV and atom and averaged over about 0.1 eV, is highest (0.98) at the lower end of that range. Unaveraged, it is under 0.002, as in a gap or a very light band, from about +1.17 to +1.67 eV.", "The remaining notes are on the crystal's structure and ground state.", "The magnetic order is undecided, since the lowest states are too close to rank with confidence. DFT often gives a metal weak moments that the real one lacks, so this one's may not be real."]}, "run_times": {"this_property": ["Our DFT code, r²SCAN+rVV10 single point with density of states (12 atoms, 363 k-points, 2,400-point k-mesh for the density of states, spin-polarised): 8.4 min on 16 vCPUs (AMD EPYC)."]}}